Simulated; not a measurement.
{"material": "amorphous Si₅₉Y₂₉Sc₁₂ oxide", "family": "silicate, aluminate and oxynitride glasses", "design": {"Al": 0, "Mg": 0, "Sr": 0, "La": 0, "Y": 29, "Sc": 12, "Ta": 0, "Ti": 0, "nitrogen": 0}, "nominal_atomic_percent": {"Si": 21.11, "Y": 10.38, "Sc": 4.29, "O": 64.22}, "method": "One small cell of this glass, which a learned potential quenched from the melt. r²SCAN in the DFT code relaxed the atoms without spin, in a cell whose volume the potential had set, and HSE06 was run on the result. A gap lies between a cell's highest filled and lowest empty levels at Γ, so tail and defect states count. The formation energy is from the elements' crystals and O₂ and N₂ molecules, with no correction. The quench is many orders of magnitude faster than any real melt's, and the glass has no hydrogen or pores, so a deposited film may be denser or lighter. This composition may crystallise or unmix when it is really melted.", "check_against_measurements": "None of these values has been checked against measurements.", "atoms_in_the_cell": {"O": 52, "Sc": 3, "Si": 17, "Y": 9}, "shows_crystalline_order": false, "formation_energy_ev_per_atom": -3.265, "r2scan_gap_ev": 4.899, "hse06_gap_ev": 6.051, "relaxation": {"converged": true, "steps": 7, "energy_change_ev": -0.094, "largest_force_left_ev_per_angstrom": 0.05}, "structure_from_the_learned_potential": {"cubic_cell_side_angstrom": 10.366, "positions_angstrom": {"O": [[4.243, 5.342, 7.998], [1.268, 7.075, 8.281], [5.917, 9.475, 6.929], [1.443, 5.544, 6.199], [1.501, 9.543, 1.747], [9.384, 4.355, 2.423], [2.926, 8.955, 9.553], [9.243, 5.516, 7.547], [9.907, 1.095, 1.902], [0.82, 3.209, 0.055], [3.372, 1.094, 7.955], [7.78, 8.764, 9.019], [5.036, 2.919, 6.995], [4.49, 0.868, 5.585], [2.865, 3.921, 1.713], [6.756, 4.672, 7.243], [9.918, 6.293, 0.409], [2.962, 7.816, 6.589], [3.576, 1.728, 0.225], [2.643, 6.276, 0.132], [1.163, 5.806, 2.33], [10.311, 9.561, 3.748], [5.671, 4.918, 3.618], [2.933, 9.473, 4.043], [2.573, 2.917, 6.136], [8.829, 6.861, 2.678], [10.365, 2.469, 7.857], [0.033, 0.247, 6.253], [0.754, 3.724, 4.412], [3.296, 4.904, 4.613], [4.212, 9.769, 1.769], [7.169, 7.219, 6.903], [7.154, 2.786, 3.897], [8.18, 0.868, 7.682], [6.61, 3.88, 1.493], [8.179, 2.814, 9.977], [5.381, 7.952, 8.942], [8.318, 9.229, 5.272], [5.005, 7.204, 4.651], [6.467, 10.324, 0.791], [0.348, 8.0, 5.849], [3.725, 6.307, 2.503], [7.616, 5.365, 10.013], [5.68, 3.617, 9.422], [2.55, 1.401, 2.542], [8.105, 5.587, 5.167], [0.236, 10.346, 9.478], [4.858, 2.47, 2.62], [6.362, 8.012, 2.052], [9.378, 9.046, 1.124], [6.164, 9.912, 3.694], [8.812, 2.229, 5.643]], "Sc": [[4.193, 9.033, 5.475], [8.883, 3.848, 4.46], [3.481, 7.055, 8.722]], "Si": [[10.264, 9.922, 2.184], [7.871, 5.735, 6.789], [6.091, 3.49, 2.945], [3.805, 1.921, 6.611], [7.006, 3.897, 10.318], [9.937, 9.345, 5.324], [4.39, 5.878, 3.924], [9.485, 1.477, 6.917], [5.855, 9.571, 2.125], [2.82, 10.093, 2.6], [5.362, 4.215, 7.926], [9.905, 5.864, 2.008], [2.622, 5.601, 1.572], [1.989, 4.255, 5.353], [1.458, 7.118, 6.672], [3.576, 2.413, 1.668], [6.61, 8.373, 7.933]], "Y": [[6.85, 0.786, 5.507], [0.67, 2.924, 2.193], [9.724, 4.38, 9.265], [1.573, 1.588, 9.17], [7.272, 7.551, 4.174], [8.508, 0.488, 9.905], [7.811, 7.419, 0.508], [0.922, 8.313, 10.07], [4.538, 10.227, 9.639]]}}, "structure_relaxed_by_dft": {"cubic_cell_side_angstrom": 10.366, "positions_angstrom": {"O": [[4.251, 5.31, 7.985], [1.283, 7.096, 8.287], [5.917, 9.498, 6.913], [1.44, 5.545, 6.217], [1.502, 9.533, 1.746], [9.371, 4.351, 2.447], [2.926, 8.93, 9.576], [9.235, 5.575, 7.567], [9.918, 1.095, 1.929], [0.802, 3.211, 0.072], [3.383, 1.08, 7.932], [7.766, 8.778, 9.01], [5.083, 2.88, 6.968], [4.462, 0.868, 5.548], [2.87, 3.889, 1.712], [6.784, 4.659, 7.259], [9.91, 6.287, 0.432], [2.952, 7.812, 6.576], [3.593, 1.725, 0.217], [2.642, 6.217, 0.126], [1.16, 5.728, 2.33], [10.309, 9.563, 3.757], [5.668, 4.935, 3.618], [2.907, 9.455, 4.041], [2.581, 2.939, 6.186], [8.852, 6.873, 2.697], [10.344, 2.489, 7.847], [0.026, 0.248, 6.275], [0.76, 3.718, 4.441], [3.294, 4.908, 4.625], [4.214, 9.755, 1.768], [7.144, 7.222, 6.897], [7.153, 2.809, 3.908], [8.17, 0.88, 7.672], [6.62, 3.896, 1.49], [8.182, 2.822, 9.98], [5.353, 7.979, 8.907], [8.322, 9.235, 5.284], [4.995, 7.213, 4.641], [6.463, 10.325, 0.788], [0.333, 7.999, 5.861], [3.721, 6.302, 2.496], [7.604, 5.362, 9.996], [5.681, 3.594, 9.409], [2.563, 1.388, 2.54], [8.111, 5.587, 5.177], [0.243, 0.017, 9.458], [4.877, 2.471, 2.629], [6.393, 8.013, 2.048], [9.39, 9.061, 1.112], [6.169, 9.914, 3.686], [8.804, 2.215, 5.63]], "Sc": [[4.152, 9.024, 5.481], [8.887, 3.85, 4.481], [3.487, 7.004, 8.748]], "Si": [[10.271, 9.918, 2.189], [7.871, 5.753, 6.801], [6.091, 3.512, 2.941], [3.818, 1.917, 6.601], [7.0, 3.891, 10.304], [9.943, 9.352, 5.337], [4.377, 5.882, 3.924], [9.478, 1.484, 6.917], [5.865, 9.569, 2.12], [2.823, 10.08, 2.597], [5.379, 4.189, 7.907], [9.905, 5.851, 2.022], [2.62, 5.566, 1.573], [1.99, 4.261, 5.372], [1.448, 7.119, 6.675], [3.596, 2.397, 1.668], [6.6, 8.387, 7.916]], "Y": [[6.838, 0.81, 5.513], [0.677, 2.921, 2.193], [9.706, 4.402, 9.284], [1.574, 1.648, 9.133], [7.277, 7.561, 4.17], [8.516, 0.501, 9.899], [7.827, 7.407, 0.496], [0.918, 8.362, 10.04], [4.526, 10.217, 9.617]]}}, "run_times": ["a learned potential's quench at 7 K/ps in LAMMPS, 4 melts to a run, 4 runs (397 atoms): 4,561 to 5,145 s each on 4 vCPUs (AMD EPYC).", "a learned potential's quench of 6 small cells in LAMMPS (81 atoms): 297 s on 4 vCPUs (AMD EPYC).", "r²SCAN relaxation, 6 runs (81 atoms): 24 to 119 s each on 16 vCPUs (AMD EPYC, Intel Xeon).", "r²SCAN single point, 6 runs (81 atoms): 6 to 13 s each on 16 vCPUs (AMD EPYC, Intel Xeon).", "HSE06 single point, 6 runs (81 atoms): 9 to 17 s each on 16 vCPUs (AMD EPYC)."]}